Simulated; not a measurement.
{"material": "Fddd BaAu₂P₄(001) on Fm-3m SnTe(110)", "family": "junctions of semiconductors and insulators", "design": {"substrate": "SnTe", "film": "BaAu2P4", "fit": 1}, "method": "One abrupt interface between two stoichiometric slabs in vacuum, at 0 K, with the film strained to the substrate. Indices are on the axes of each space group's standard setting. Each crystal was relaxed beforehand in r²SCAN+rVV10 in VASP. The learned potential PET-MAD ranked its faces and endings, and with D3 chose the arrangement, and but for magnetic metals and some other magnets set the film's thinning and inner displacements and each slab's far face, which DFT holds as they are. r²SCAN+rVV10 in our DFT code (PAW, 480 eV, dipole correction) relaxed up to 6 Å on each side of the interface, and the same atoms of each slab alone, for up to three pairs of endings. The values are those of the pair with the highest work of separation less the cost of its two cuts, which is the potential's less what the bare slabs gain in DFT. A further search with PET-MAD and D3 then tried BaAu₂P₄(001) with another cut, which needs a doubled cell. Its best pair of endings was relaxed in the same way, with its next if that was within 0.5 J/m², unless the potential put them over 1.5 J/m² behind the first search's best. They're ranked against single points of the first search's leading pair on that build, whose relaxed bare substrate they use where they share it. In that ranking the cuts' costs are from the bare slabs' DFT energies, with the potential's allowance for one face of a slab having relaxed more than the other. Any lead of under 0.4 J/m² then counts as a tie. Band edges are those of the unstrained bulk crystals in HSE06, plus any spin–orbit shift, lined up by the atoms' potentials in each slab's middle, and followed to the interface along any field there. The spin–orbit shifts of SnTe are HSE06's own, on that build. They're how far the whole zone's edges move, against the mean potential, when the coupling is turned on. The spin–orbit shifts of BaAu₂P₄ are from r²SCAN in VASP.", "check_against_measurements": {"summary": "The valence offsets were compared with published measurements on 103 pairs, whatever face was measured, and the conduction offsets on 40, many of them derived from measured gaps. They were 0.91 and 0.93 eV off (root mean square). Half of the valence offsets were within 0.38 eV, but 19 missed by over 1 eV, and the worst by 3.9 eV. Sorted afterwards, those with a face that is said to be made neutral by a partly filled plane, or with a warning of a field, did no better than predicting no change, and those with a gap of over 6 eV were about 1.2 eV off. The work and the dipole are unchecked. About a fifth of the library was added after this comparison: most of its magnets, ordered alloys and semimetals, every crystal of over 24 atoms, and those with Pr, Nd or a noble gas.", "properties": {"valence offset": {"bar": "missed, with a mean error in a change of 0.92 eV, against a bar of 0.35 and 1.76 for predicting no change", "least_change_taken_as_resolved": "0.95 eV"}, "conduction offset": {"bar": "missed, with a mean error in a change of 0.70 eV, against a bar of 0.35 and 1.42 for predicting no change", "least_change_taken_as_resolved": "0.95 eV"}}}, "known_limit": "Our DFT code often warns that a k-mesh, which is shifted off Γ, lacks the crystal's symmetry. For 107 bulk crystals with that warning, the HSE06 gaps were within 0.1 eV of VASP's. Its effect on the slabs is untested.", "warnings": ["Nothing tests how far the two crystals would react in time, or whether this interface could be grown. Other faces, endings or oxygen contents can give very different values."], "caution": "Some of these results are doubtful; see the notes after them.", "substrate": {"formula": "SnTe", "space_group": "Fm-3m", "lattice_lengths_A": [6.337, 6.337, 6.337], "face": "(110)", "cells_in_the_ending": 1, "outer_planes_before_relaxing": "SnTe, SnTe at 2.2 Å", "on_the_relaxed_bare_face": "each element's outermost atom lies at a depth of 0.0 Å for Te and 0.2 Å for Sn", "hse06_gap_eV": null, "r2scan_rvv10_gap_without_spin_orbit_coupling_eV": 0.06, "spin_orbit_coupling_included": true, "bare_ionisation_energy_eV": null, "bare_electron_affinity_eV": null}, "film": {"formula": "BaAu2P4", "space_group": "Fddd", "lattice_lengths_A": [6.518, 8.895, 21.862], "face": "(001)", "cells_in_the_ending": 2, "outer_planes_before_relaxing": "Ba, Au₂P₄ at 1.8 Å", "on_the_relaxed_bare_face": "each element's outermost atom lies at a depth of 0.0 Å for Ba, 1.0 Å for P and 1.2 Å for Au", "note": "The lattice lengths are the unstrained crystal's, and the bare levels the strained film's.", "hse06_gap_eV": 0.75, "r2scan_rvv10_gap_without_spin_orbit_coupling_eV": 0.48, "spin_orbit_coupling_included": true, "bare_ionisation_energy_eV": 2.63, "bare_electron_affinity_eV": 1.88}, "fit": "2 cells of BaAu₂P₄(001) on 2 of SnTe(110), with [100] along [001], in 56.8 Å² and 110 atoms; the film is strained by +0.8% and −2.8% in the plane and +1.8% along its normal", "values": {"valence_offset_eV": null, "conduction_offset_eV": null, "work_of_separation_J_per_m2": 0.66, "shortest_distance_across_A": 2.97, "interface_dipole_eV": -2.29, "alignment": null}, "standard_errors": {"work_of_separation_J_per_m2": 0.03, "valence_offset_eV": null, "conduction_offset_eV": null, "interface_dipole_eV": 1.27, "shortest_distance_across_A": 0.18}, "definitions": {"valence_offset_eV": "The film's valence edge less the substrate's.", "conduction_offset_eV": "The film's conduction edge less the substrate's.", "work_of_separation_J_per_m2": "The energy to part the interface into two relaxed slabs, with the film still strained.", "shortest_distance_across_A": "The shortest distance between an atom of the substrate and one of the film.", "interface_dipole_eV": "How far joining raises the film's levels against the substrate's, from where a common vacuum level puts them.", "standard_errors": "Rough allowances for tied endings, a field in a slab, charge in r²SCAN's bands or a semimetal's gap on the k-mesh. They aren't statistical, and leave out the method's own error."}, "search": ["the learned potential PET-MAD, with D3's dispersion, relaxed 32 placings in its first search and 32 more in its further one, and has a work of separation of 0.60 J/m² for the reported placing", "SnTe ends, before relaxing and in one cell of its face, in SnTe, SnTe at 2.2 Å", "BaAu₂P₄(001) is made neutral by a partly filled outer plane, and ends, before relaxing and in 2 cells of its face, in Ba, Au₂P₄ at 1.8 Å"], "other_endings": null, "bonding": "shortest distance across 2.97 Å (Au–Sn, the film's atom first); contacts within 1.17 times their covalent radii and 0.7 Å of both atoms' shortest: Au–Sn 1.8 per nm² at 2.97 Å, Ba–Te 5.3 per nm² at 3.41–4.08 Å, Ba–Sn 1.8 per nm² at 3.66 Å", "structure": {"cell_A": [[0.0, 6.337, 0.0], [-8.962, 0.0, 0.0], [0.0, 0.0, 64.0]], "symbols": "Sn Te Sn Te Sn Te Sn Te Sn Te Sn Te Sn Te Sn Te Sn Te Sn Te Sn Te Sn Te Sn Te Sn Te Sn Te Sn Te Sn Te Sn Te Sn Te Sn Te Ba P P P P Au Au Au Au P P P P Ba Ba P P P P Au Au Au Au P P P P Ba Ba P P P P Au Au Au Au P P P P Ba Ba P P P P Au Au Au Au P P P P Ba Ba P P P P Au Au Au Au P P P P Ba", "substrate_atoms": 40, "positions_from_the_learned_potential_A": [[-2.24, 3.33, 7.74], [-2.24, 6.26, 7.65], [-4.48, 6.33, 9.68], [-0.0, 3.12, 9.75], [-2.24, 3.17, 12.13], [-2.24, 0.0, 12.13], [-4.48, 6.34, 14.37], [-4.48, 3.17, 14.37], [-2.24, 3.17, 16.61], [-2.24, 0.0, 16.61], [-4.48, 0.0, 18.85], [-4.48, 3.17, 18.85], [-2.24, 3.17, 21.09], [-2.24, 6.34, 21.09], [-4.49, 6.27, 23.25], [-4.48, 3.2, 23.23], [-2.25, 3.14, 25.53], [-2.25, 6.21, 25.75], [-4.37, 0.07, 27.91], [-4.43, 2.96, 27.69], [-6.72, 3.33, 7.74], [-6.73, 6.26, 7.65], [-8.96, 6.33, 9.68], [-4.48, 3.12, 9.75], [-6.72, 3.17, 12.13], [-6.72, 0.0, 12.13], [0.0, 6.34, 14.37], [0.0, 3.17, 14.37], [-6.72, 3.17, 16.61], [-6.72, 0.0, 16.61], [0.0, 0.0, 18.85], [0.0, 3.17, 18.85], [-6.72, 3.17, 21.09], [-6.72, 6.34, 21.09], [-8.93, 6.27, 23.25], [-8.96, 3.19, 23.25], [-6.71, 3.04, 25.62], [-6.72, 6.12, 25.87], [-0.11, 0.16, 27.83], [-0.04, 3.01, 27.58], [-4.48, 2.87, 56.35], [-3.48, 5.62, 55.2], [-5.49, 0.12, 55.19], [-7.93, 2.53, 55.34], [-1.03, 3.21, 55.34], [-2.09, 1.14, 55.12], [-6.87, 4.6, 55.11], [-8.96, 6.04, 53.5], [-4.48, 2.88, 53.14], [-3.21, 4.84, 53.15], [-5.75, 0.91, 53.15], [-7.78, 1.72, 53.29], [-1.17, 4.03, 53.28], [-2.14, 1.27, 51.47], [-6.8, 4.48, 51.47], [-5.7, 1.71, 49.74], [-3.25, 4.05, 49.75], [-1.22, 4.87, 49.74], [-7.73, 0.88, 49.75], [-8.96, 2.88, 49.59], [-4.47, 6.05, 49.59], [-2.23, 1.3, 47.83], [-6.71, 4.46, 47.83], [-5.49, 2.47, 47.68], [-3.46, 3.29, 47.68], [-1.01, 5.64, 47.68], [-7.94, 0.12, 47.68], [-8.95, 2.88, 45.93], [-4.47, 6.05, 45.93], [-3.46, 2.47, 44.18], [-5.49, 3.29, 44.18], [-7.94, 5.64, 44.18], [-1.01, 0.12, 44.18], [-2.23, 4.46, 44.03], [-6.71, 1.3, 44.03], [-8.96, 2.88, 42.27], [-4.47, 6.05, 42.27], [-3.25, 1.71, 42.11], [-5.7, 4.05, 42.11], [-7.73, 4.87, 42.11], [-1.21, 0.88, 42.11], [-2.23, 4.46, 40.37], [-6.71, 1.29, 40.37], [-5.7, 4.87, 38.62], [-3.25, 0.88, 38.62], [-1.22, 1.71, 38.62], [-7.73, 4.05, 38.62], [-8.96, 6.05, 38.46], [-4.47, 2.88, 38.46], [-2.23, 4.46, 36.71], [-6.71, 1.3, 36.71], [-5.49, 5.64, 36.55], [-3.46, 0.12, 36.55], [-1.01, 2.47, 36.55], [-7.94, 3.29, 36.55], [-0.09, 6.07, 34.78], [-4.39, 2.86, 34.8], [-3.44, 5.63, 33.05], [-5.48, 0.08, 33.16], [-8.0, 2.49, 33.17], [-1.07, 3.33, 33.05], [-2.25, 1.31, 32.8], [-6.72, 4.44, 33.15], [-0.23, 6.23, 31.02], [-4.35, 2.71, 31.16], [-3.3, 4.79, 31.01], [-5.75, 0.85, 31.11], [-7.76, 1.72, 31.12], [-1.24, 4.11, 30.98], [-6.77, 4.39, 29.81]], "relaxed_positions_A": [[-2.24, 3.33, 7.74], [-2.24, 6.26, 7.65], [-4.48, 6.33, 9.68], [-0.0, 3.12, 9.75], [-2.24, 3.17, 12.13], [-2.24, 0.0, 12.13], [-4.48, 6.34, 14.37], [-4.48, 3.17, 14.37], [-2.24, 3.17, 16.61], [-2.24, 0.0, 16.61], [-4.48, 0.0, 18.85], [-4.48, 3.17, 18.85], [-2.24, 3.17, 21.09], [-2.24, 6.34, 21.09], [-4.62, 6.22, 23.41], [-4.49, 3.11, 23.25], [-2.28, 3.16, 25.52], [-2.24, 6.25, 25.54], [-3.67, 0.08, 28.5], [-4.38, 2.92, 27.72], [-6.72, 3.33, 7.74], [-6.73, 6.26, 7.65], [-8.96, 6.33, 9.68], [-4.48, 3.12, 9.75], [-6.72, 3.17, 12.13], [-6.72, 0.0, 12.13], [0.0, 6.34, 14.37], [0.0, 3.17, 14.37], [-6.72, 3.17, 16.61], [-6.72, 0.0, 16.61], [0.0, 0.0, 18.85], [0.0, 3.17, 18.85], [-6.72, 3.17, 21.09], [-6.72, 6.34, 21.09], [-8.88, 6.21, 23.47], [-8.95, 3.11, 23.27], [-6.71, 2.84, 25.67], [-6.72, 6.09, 25.62], [-0.72, 0.25, 28.18], [-0.1, 3.0, 27.58], [-4.51, 2.99, 56.35], [-3.5, 5.74, 55.19], [-5.52, 0.24, 55.19], [-7.96, 2.65, 55.33], [-1.06, 3.33, 55.33], [-2.12, 1.27, 55.11], [-6.9, 4.72, 55.11], [-8.98, 6.16, 53.49], [-4.5, 3.0, 53.13], [-3.23, 4.96, 53.14], [-5.77, 1.04, 53.14], [-7.81, 1.84, 53.28], [-1.2, 4.15, 53.28], [-2.16, 1.4, 51.47], [-6.83, 4.6, 51.47], [-5.72, 1.83, 49.74], [-3.28, 4.18, 49.74], [-1.24, 5.0, 49.74], [-7.76, 1.01, 49.74], [-8.98, 3.0, 49.58], [-4.5, 6.17, 49.58], [-2.26, 1.42, 47.83], [-6.74, 4.59, 47.83], [-5.52, 2.59, 47.67], [-3.48, 3.41, 47.67], [-1.04, 5.76, 47.67], [-7.96, 0.25, 47.67], [-8.98, 3.0, 45.92], [-4.5, 6.17, 45.92], [-3.48, 2.59, 44.18], [-5.52, 3.41, 44.18], [-7.96, 5.76, 44.18], [-1.04, 0.25, 44.18], [-2.26, 4.59, 44.02], [-6.74, 1.42, 44.02], [-8.98, 3.0, 42.26], [-4.5, 6.17, 42.26], [-3.28, 1.83, 42.11], [-5.72, 4.17, 42.11], [-7.76, 5.0, 42.11], [-1.24, 1.01, 42.11], [-2.26, 4.59, 40.36], [-6.74, 1.42, 40.36], [-5.72, 5.0, 38.61], [-3.28, 1.01, 38.61], [-1.24, 1.83, 38.61], [-7.76, 4.18, 38.61], [-8.98, 6.17, 38.46], [-4.5, 3.0, 38.46], [-2.26, 4.59, 36.7], [-6.74, 1.42, 36.7], [-5.52, 5.76, 36.54], [-3.48, 0.25, 36.54], [-1.04, 2.59, 36.54], [-7.96, 3.41, 36.54], [-0.07, 6.19, 34.77], [-4.45, 3.0, 34.76], [-3.48, 5.8, 33.08], [-5.52, 0.24, 33.11], [-7.99, 2.6, 33.1], [-1.04, 3.46, 33.08], [-2.26, 1.46, 32.85], [-6.74, 4.58, 32.98], [-0.15, 6.33, 31.08], [-4.41, 2.93, 31.14], [-3.28, 4.96, 31.05], [-5.74, 1.02, 31.07], [-7.74, 1.91, 31.01], [-1.22, 4.23, 31.02], [-6.75, 4.68, 29.45]], "largest_force_eV_per_A": 0.013}, "notes_on_the_results": {"warnings": ["Over the whole zone, and with spin–orbit coupling, HSE06 leaves SnTe next to no gap, so it has no band edges to line up.", "BaAu₂P₄'s bare levels, and so the dipole, are those of its partly filled plane, and may be far from a real surface's. So may the line-up, where the crystals hardly bond.", "Another arrangement ties with the reported one, so its values could have come first.", "The comparison with measurements was made on an earlier build than this pair's runs, and wasn't repeated on theirs."], "why_null": "Values of hse06_gap_eV, bare_ionisation_energy_eV, bare_electron_affinity_eV, valence_offset_eV, conduction_offset_eV, alignment and other_endings that aren't known to be sound are left out."}, "run_times": ["structure search with the learned potential PET-MAD and D3 (110 atoms): 126 s on 16 vCPUs (Intel Xeon).", "r²SCAN+rVV10 potentials and edges of a bulk crystal in our DFT code, 2 runs (2 to 14 atoms): 4 to 11 s each on 16 vCPUs (AMD EPYC).", "HSE06 band edges of a bulk crystal in our DFT code, 2 runs (2 to 14 atoms): 4 to 13 s each on 16 vCPUs (AMD EPYC).", "r²SCAN+rVV10 relaxation of a slab in our DFT code, 3 runs (40 to 110 atoms): 55 to 381 s each on 16 vCPUs (AMD EPYC).", "r²SCAN+rVV10 single point of a slab in our DFT code, 3 runs (40 to 110 atoms): 27 to 231 s each on 16 vCPUs (AMD EPYC).", "structure search with the learned potential PET-MAD and D3 (110 atoms): 164 s on 16 vCPUs (AMD EPYC).", "r²SCAN+rVV10 single point of a slab in our DFT code, 2 runs (110 atoms): 104 to 148 s each on 16 vCPUs (AMD EPYC).", "r²SCAN+rVV10 single point of a slab in our DFT code, 3 runs (40 to 70 atoms): 40 to 97 s each on 8 vCPUs (AMD EPYC).", "potentials and band edges of a bulk crystal in our DFT code, in r²SCAN+rVV10, 2 runs (2 to 14 atoms): 6 to 9 s each on 16 vCPUs (AMD EPYC).", "r²SCAN+rVV10 relaxation of a slab in our DFT code, 2 runs (70 to 110 atoms): 202 to 360 s each on 16 vCPUs (AMD EPYC, Intel Xeon).", "energies of bare slabs, with their faces cut and relaxed, in the learned potential PET-MAD with D3 (70 atoms): 33 s on 4 vCPUs (AMD EPYC).", "HSE06 band edges of SnTe, at listed points and over the zone, in our DFT code (2 atoms): 7 s on 16 vCPUs (AMD EPYC).", "HSE06 band edges of SnTe over the zone, without and with spin–orbit coupling, each started from r²SCAN, in our DFT code (2 atoms): 16 s on 16 vCPUs (Intel Xeon).", "HSE06 band edges of BaAu₂P₄, at listed points and over the zone, in our DFT code (14 atoms): 24 s on 16 vCPUs (Intel Xeon)."]}